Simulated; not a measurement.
{"material": "I4/mmm Sr₂TiO₄(001) on P4/nmm Bi₂OS₂(001)", "family": "junctions of semiconductors and insulators", "design": {"substrate": "Bi2OS2", "film": "Sr2TiO4", "fit": 1}, "method": "One abrupt interface between two stoichiometric slabs in vacuum, at 0 K, with the film strained to the substrate. Indices are on the axes of each space group's standard setting. Each crystal was relaxed beforehand in r²SCAN+rVV10 in VASP. The learned potential PET-MAD ranked its faces and endings, and with D3 chose the arrangement, and but for magnetic metals and some other magnets set the film's thinning and inner displacements and each slab's far face, which DFT holds as they are. r²SCAN+rVV10 in our DFT code (PAW, 480 eV, dipole correction) relaxed up to 6 Å on each side of the interface, and the same atoms of each slab alone, for up to three pairs of endings. The values are those of the pair with the highest work of separation less the cost of its two cuts, which is the potential's less what the bare slabs gain in DFT. Band edges are those of the unstrained bulk crystals in HSE06, plus any spin–orbit shift, lined up by the atoms' potentials in each slab's middle, and followed to the interface along any field there. The spin–orbit shifts of Bi₂OS₂ are HSE06's own, on that build. They're how far the whole zone's edges move, against the mean potential, when the coupling is turned on. The spin–orbit shifts of Sr₂TiO₄ are from r²SCAN in VASP.", "check_against_measurements": {"summary": "The valence offsets were compared with published measurements on 103 pairs, whatever face was measured, and the conduction offsets on 40, many of them derived from measured gaps. They were 0.91 and 0.93 eV off (root mean square). Half of the valence offsets were within 0.38 eV, but 19 missed by over 1 eV, and the worst by 3.9 eV. Sorted afterwards, those with a face that is said to be made neutral by a partly filled plane, or with a warning of a field, did no better than predicting no change, and those with a gap of over 6 eV were about 1.2 eV off. The work and the dipole are unchecked. About a fifth of the library was added after this comparison: most of its magnets, ordered alloys and semimetals, every crystal of over 24 atoms, and those with Pr, Nd or a noble gas.", "properties": {"valence offset": {"bar": "missed, with a mean error in a change of 0.92 eV, against a bar of 0.35 and 1.76 for predicting no change", "least_change_taken_as_resolved": "0.95 eV"}, "conduction offset": {"bar": "missed, with a mean error in a change of 0.70 eV, against a bar of 0.35 and 1.42 for predicting no change", "least_change_taken_as_resolved": "0.95 eV"}}}, "known_limit": "Our DFT code often warns that a k-mesh, which is shifted off Γ, lacks the crystal's symmetry. For 107 bulk crystals with that warning, the HSE06 gaps were within 0.1 eV of VASP's. Its effect on the slabs is untested.", "warnings": ["Nothing tests how far the two crystals would react in time, or whether this interface could be grown. Other faces, endings or oxygen contents can give very different values."], "caution": "Some of these results are doubtful; see the notes after them.", "substrate": {"formula": "Bi2OS2", "space_group": "P4/nmm", "lattice_lengths_A": [3.951, 3.951, 13.92], "face": "(001)", "cells_in_the_ending": 1, "outer_planes_before_relaxing": "S, Bi at 0.4 Å, S at 2.9 Å", "on_the_relaxed_bare_face": "each element's outermost atom lies at a depth of 0.0 Å for S, 0.3 Å for Bi and 5.4 Å for O", "hse06_gap_eV": 0.66, "r2scan_rvv10_gap_without_spin_orbit_coupling_eV": 1.16, "spin_orbit_coupling_included": true, "bare_ionisation_energy_eV": 5.43, "bare_electron_affinity_eV": 4.77}, "film": {"formula": "Sr2TiO4", "space_group": "I4/mmm", "lattice_lengths_A": [3.881, 3.881, 12.579], "face": "(001)", "cells_in_the_ending": 1, "outer_planes_before_relaxing": "SrO, TiO₂ at 2.0 Å", "on_the_relaxed_bare_face": "each element's outermost atom lies at a depth of 0.0 Å for O, 0.2 Å for Sr and 1.9 Å for Ti", "note": "The lattice lengths are the unstrained crystal's, and the bare levels the strained film's.", "hse06_gap_eV": 3.53, "r2scan_rvv10_gap_without_spin_orbit_coupling_eV": 2.43, "spin_orbit_coupling_included": true, "bare_ionisation_energy_eV": 4.94, "bare_electron_affinity_eV": 1.4}, "fit": "1 cell of Sr₂TiO₄(001) on 1 of Bi₂OS₂(001), with [100] along [100], in 15.6 Å² and 41 atoms; the film is strained by +1.8% and +1.8% in the plane and −0.9% along its normal", "values": {"valence_offset_eV": -1.39, "conduction_offset_eV": 1.48, "work_of_separation_J_per_m2": 0.9, "shortest_distance_across_A": 2.93, "interface_dipole_eV": -1.89, "alignment": "straddling (type I), with the lower conduction edge in Bi₂OS₂ and the higher valence edge in Bi₂OS₂"}, "standard_errors": {}, "definitions": {"valence_offset_eV": "The film's valence edge less the substrate's.", "conduction_offset_eV": "The film's conduction edge less the substrate's.", "work_of_separation_J_per_m2": "The energy to part the interface into two relaxed slabs, with the film still strained.", "shortest_distance_across_A": "The shortest distance between an atom of the substrate and one of the film.", "interface_dipole_eV": "How far joining raises the film's levels against the substrate's, from where a common vacuum level puts them."}, "search": ["the learned potential PET-MAD, with D3's dispersion, relaxed 32 placings, and has a work of separation of 0.92 J/m² for this one", "Bi₂OS₂ ends, before relaxing and in one cell of its face, in S, Bi at 0.4 Å, S at 2.9 Å", "Sr₂TiO₄ ends, before relaxing and in one cell of its face, in SrO, TiO₂ at 2.0 Å"], "other_endings": [], "bonding": "shortest distance across 2.93 Å (O–Bi, the film's atom first); contacts within 1.17 times their covalent radii and 0.7 Å of both atoms' shortest: Sr–S 6.4 per nm² at 2.99 Å", "structure": {"cell_A": [[3.951, 0.0, 0.0], [0.0, 3.951, 0.0], [0.0, 0.0, 57.6]], "symbols": "S Bi S Bi O O Bi S Bi S S Bi S Bi O O Bi S Bi S O Sr Ti O O Sr O O Sr Ti O O Sr O O Sr Ti O O Sr O", "substrate_atoms": 20, "positions_from_the_learned_potential_A": [[0.0, 1.98, 6.91], [1.97, 0.0, 7.25], [1.98, 0.0, 9.73], [0.0, 1.98, 11.07], [0.0, 0.0, 12.32], [1.98, 1.98, 12.32], [1.98, 0.0, 13.58], [0.0, 1.98, 14.93], [0.0, 1.98, 17.43], [1.98, 0.0, 17.79], [0.0, 1.98, 20.77], [1.98, 0.0, 21.13], [1.98, 0.0, 23.64], [0.0, 1.98, 24.99], [0.0, 0.0, 26.24], [1.98, 1.98, 26.24], [1.98, 0.0, 27.5], [0.0, 1.98, 28.84], [0.0, 1.98, 31.34], [1.98, 0.0, 31.53], [3.94, 1.97, 50.69], [1.99, 0.0, 50.51], [0.02, 1.98, 48.78], [0.01, 3.95, 48.77], [1.97, 1.98, 48.77], [1.99, 0.0, 46.95], [3.94, 1.97, 46.78], [1.98, 3.95, 44.5], [0.01, 1.97, 44.33], [1.98, 3.95, 42.53], [1.98, 1.97, 42.53], [0.01, 3.95, 42.53], [0.01, 1.97, 40.73], [1.98, 3.95, 40.56], [0.02, 1.98, 38.28], [1.97, 3.94, 38.1], [3.93, 1.97, 36.29], [3.95, 0.01, 36.31], [1.99, 1.98, 36.31], [1.95, 3.94, 34.54], [0.03, 1.99, 34.36]], "relaxed_positions_A": [[0.0, 1.98, 6.91], [1.97, 0.0, 7.25], [1.98, 0.0, 9.73], [0.0, 1.98, 11.07], [0.0, 0.0, 12.32], [1.98, 1.98, 12.32], [1.98, 0.0, 13.58], [0.0, 1.98, 14.93], [0.0, 1.98, 17.43], [1.98, 0.0, 17.79], [0.0, 1.98, 20.77], [1.98, 0.0, 21.13], [1.98, 0.0, 23.64], [0.0, 1.98, 24.99], [0.0, 0.0, 26.24], [1.98, 1.98, 26.24], [1.98, 0.0, 27.5], [-0.0, 1.98, 28.84], [-0.0, 1.98, 31.35], [1.97, 0.0, 31.5], [3.93, 1.97, 50.62], [1.99, 0.01, 50.44], [0.01, 1.99, 48.71], [-0.0, 3.95, 48.69], [1.97, 1.98, 48.69], [1.98, 0.0, 46.88], [3.94, 1.98, 46.71], [1.97, 3.95, 44.43], [-0.0, 1.98, 44.26], [1.97, 3.95, 42.46], [1.97, 1.98, 42.45], [-0.0, 3.95, 42.46], [-0.0, 1.98, 40.65], [1.97, 3.95, 40.48], [-0.0, 1.97, 38.2], [1.97, 3.95, 38.04], [3.95, 1.98, 36.23], [3.95, 0.0, 36.24], [1.97, 1.98, 36.24], [1.98, 3.95, 34.49], [-0.0, 1.97, 34.28]], "largest_force_eV_per_A": 0.019}, "notes_on_the_results": {"warnings": ["The comparison with measurements had no search of the whole zone, and took every spin–orbit shift from r²SCAN, so it doesn't test how the edges of Bi₂OS₂ are found here."]}, "run_times": ["structure search with the learned potential PET-MAD and D3 (41 atoms): 89 s on 16 vCPUs (Intel Xeon).", "r²SCAN+rVV10 potentials and edges of a bulk crystal in our DFT code, 2 runs (7 to 10 atoms): 4 to 5 s each on 16 vCPUs (AMD EPYC).", "HSE06 band edges of a bulk crystal in our DFT code, 2 runs (7 to 10 atoms): 5 to 9 s each on 16 vCPUs (AMD EPYC).", "r²SCAN+rVV10 relaxation of a slab in our DFT code, 3 runs (20 to 41 atoms): 34 to 172 s each on 16 vCPUs (Intel Xeon).", "r²SCAN+rVV10 single point of a slab in our DFT code, 3 runs (20 to 41 atoms): 17 to 74 s each on 16 vCPUs (Intel Xeon).", "HSE06 band edges of Bi₂OS₂, at listed points and over the zone, in our DFT code (10 atoms): 23 s on 16 vCPUs (Intel Xeon).", "HSE06 band edges of Bi₂OS₂ over the zone, without and with spin–orbit coupling, each started from r²SCAN, in our DFT code (10 atoms): 63 s on 16 vCPUs (Intel Xeon).", "HSE06 band edges of Sr₂TiO₄, at listed points and over the zone, in our DFT code (7 atoms): 10 s on 16 vCPUs (AMD EPYC)."]}